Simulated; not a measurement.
{"formula": "Ra3CeSe7", "space_group": "Imm2", "property": "orbital make-up of the electronic states", "method": {"name": "r²SCAN+rVV10, with Löwdin's projections of the states", "program": "our DFT code", "known_error": "In our tests on 61 crystals, our DFT code and VASP agreed within 0.05 eV on a centre and 1 point on a share nine times in ten, but another choice of orbitals often changes a share by 10 to 60% of itself, and typically moves a centre by 0.1 eV, or by 0.3 for an early metal's d and 0.7 for a metal's p."}, "notes": ["Our DFT code projects the states on free atoms' orbitals, made orthogonal by Löwdin's method, and our own script averages over energy, so counts and shares are approximate.", "A shell's centre is the mean energy of the middle 80% of its filled states, over all its element's atoms, and its marks are the means around their 10% and 90% points. Its count includes its share of the bonds, so a formally empty shell has one too.", "Energies are from the valence-band top, and states are counted down to −12 eV, or −17 for Ce 5d and Se 4p. A shell may have gaps between its marks, so its centre is a mean and needn't be a level. Weight in a distant band can pull a mark far out, and the centre too.", "The shares of the highest filled and the lowest empty state are means over any states that are degenerate with them. Those within 0.3 eV can differ, since a flatter band nearby can outweigh that state.", "The rest of the states lies in shells that aren't named, such as most elements' outer s, or in no orbital, as between the atoms. Most metals' empty p shells aren't projected on, so their neighbours' counts and shares take in part of that weight.", "The empty d shell of Ra is projected on for the shares, and not for the counts.", "The d shells of Ra and Ce are wide enough to take in part of the neighbours' states, so their weight in the filled states can be too high.", "These states are calculated without spin–orbit coupling, which would split Ce 4f and Se 4p.", "The remaining notes are on the crystal's structure and ground state.", "Nearly all the compounds of Ra from which the hull is built are copies of like elements' compounds, so a missing competing phase is likelier than usual.", "r²SCAN leaves the 4f electron of trivalent Ce at the Fermi level, which can make an insulator a metal. A partly filled 4f shell has several states in r²SCAN, and a calculation can end in one that is up to 0.1 eV per atom above the lowest.", "With spin–orbit coupling a gap in r²SCAN+rVV10 is usually too narrow, so it needn't be nearer the real one than the gap without."], "caution": "The crystal's structure or ground state is in some doubt; see the notes after the results.", "structure": {"cell": {"a": 5.868, "b": 12.669, "c": 9.672}, "sites": [["Ra", "2a", 0, 0, 0], ["Ra", "4d", 0, 0.2585, 0.2934], ["Ce", "2b", 0, 0.5, 0.9121], ["Se", "2a", 0, 0, 0.3603], ["Se", "4c", 0.2976, 0, 0.6947], ["Se", "4d", 0, 0.2715, 0.9494], ["Se", "4d", 0, 0.4061, 0.6233]], "relaxed_in": "r²SCAN+rVV10", "starting_structure": "a guess, made by putting other elements into another crystal's structure, with its cell estimated from like compounds, by learned potentials and a fit to DFT's volumes"}, "values": {"filled_shells": {"Ce 5d": {"electrons_per_atom": 2.1, "centre_eV": null, "lower_mark_eV": null, "upper_mark_eV": -1.0}, "Ce 4f": {"electrons_per_atom": 1.1, "centre_eV": -0.65, "lower_mark_eV": -1.6, "upper_mark_eV": -0.2}, "Se 4p": {"electrons_per_atom": 4.8, "centre_eV": -1.68, "lower_mark_eV": -4.1, "upper_mark_eV": -0.3}}, "shares_within_0.3_eV_of_the_valence_band_top_percent": {"Se 4p": 84, "Ce 4f": 7, "Ra 6d": 6, "Ce 5d": 1, "the rest": 3}, "shares_within_0.3_eV_of_the_conduction_band_bottom_percent": {"Ce 4f": 92, "Se 4p": 6, "Ra 6d": 1, "Ce 5d": 1, "the rest": 1}, "shares_of_the_highest_filled_state_percent": {"Se 4p": 90, "Ce 4f": 4, "Ra 6d": 2, "Ce 5d": 1, "the rest": 3}, "shares_of_the_lowest_empty_state_percent": {"Ce 4f": 97, "Se 4p": 1, "Ra 6d": 1}}, "ground_state": {"method": "r²SCAN+rVV10", "program": "our DFT code", "energy_above_hull_meV_per_atom": 8, "magnetic_order": "none"}, "notes_on_the_results": {"notes": ["Part of Ce 5d lies far down, among the s bands, which pull its lower mark down to −11.6 eV, and can pull its centre too, which comes out at −3.04 eV, so neither is given as a value.", "The remaining notes are on the crystal's structure and ground state.", "At its size, the gap in r²SCAN+rVV10 is typically 20 to 40% too narrow, by our tests, and can be under half the real one.", "Its Ce comes out tetravalent, with no moment, which is doubtful in a compound without N, O, F or Cl: in our tests Ce was trivalent in all 30 such compounds that had a gap and a measured structure, though most of their formulas ask for that. So the real crystal, if it exists, may have moments on Ce, and then a narrower gap or none, whatever the method's usual error."]}, "run_times": {"this_property": ["Our DFT code, r²SCAN+rVV10 single point with density of states, 2 runs (11 atoms, 6×6×6 k-mesh, 11×11×11 k-mesh for the density of states): 2.8 to 2.9 min each on 16 vCPUs (Intel Xeon).", "Of these, the runs added for the analysis of the shells (methods run: r²SCAN+rVV10) used 45 vCPU-minutes.", "Of these, the runs added for the analysis of the band edges (methods run: r²SCAN+rVV10) used 47 vCPU-minutes.", "A calculation may also rest on runs that weren't added for it."]}}